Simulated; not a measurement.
{"material": "P-4m2 InGaAs₂(001) [zincblende (100)] on I-42m Cu₂ZnSiTe₄(001)", "family": "junctions of semiconductors and insulators", "design": {"substrate": "Cu2ZnSiTe4", "film": "InGaAs2", "fit": 1}, "method": "One abrupt interface between two stoichiometric slabs in vacuum, at 0 K, with the film strained to the substrate. Indices are on the axes of each space group's standard setting. Each crystal was relaxed beforehand in r²SCAN+rVV10 in VASP. The learned potential PET-MAD ranked its faces and endings, and with D3 chose the arrangement, and but for magnetic metals and some other magnets set the film's thinning and inner displacements and each slab's far face, which DFT holds as they are. r²SCAN+rVV10 in our DFT code (PAW, 480 eV, dipole correction) relaxed up to 6 Å on each side of the interface, and the same atoms of each slab alone, for up to three pairs of endings. The values are those of the pair with the highest work of separation less the cost of its two cuts, which is the potential's less what the bare slabs gain in DFT. Band edges are those of the unstrained bulk crystals in HSE06, plus any spin–orbit shift from r²SCAN in VASP, lined up by the atoms' potentials in each slab's middle, and followed to the interface along any field there.", "check_against_measurements": {"summary": "The valence offsets were compared with published measurements on 103 pairs, whatever face was measured, and the conduction offsets on 40, many of them derived from measured gaps. They were 0.91 and 0.93 eV off (root mean square). Half of the valence offsets were within 0.38 eV, but 19 missed by over 1 eV, and the worst by 3.9 eV. Sorted afterwards, those with a face that is said to be made neutral by a partly filled plane, or with a warning of a field, did no better than predicting no change, and those with a gap of over 6 eV were about 1.2 eV off. The work and the dipole are unchecked. About a fifth of the library was added after this comparison: most of its magnets, ordered alloys and semimetals, every crystal of over 24 atoms, and those with Pr, Nd or a noble gas.", "properties": {"valence offset": {"bar": "missed, with a mean error in a change of 0.92 eV, against a bar of 0.35 and 1.76 for predicting no change", "least_change_taken_as_resolved": "0.95 eV"}, "conduction offset": {"bar": "missed, with a mean error in a change of 0.70 eV, against a bar of 0.35 and 1.42 for predicting no change", "least_change_taken_as_resolved": "0.95 eV"}}}, "warnings": ["Under this face, InGaAs₂'s ordered cell has planes with unlike shares of In and Ga, where a random alloy's are alike. So its bare levels and the values belong to this ordering and ending, and needn't be the alloy's.", "InGaAs₂ is a small ordered cell, which stands for a crystal whose mixed atoms are usually disordered. Its gap and band edges may differ from a random one's by a few tenths of an eV.", "Nothing tests how far the two crystals would react in time, or whether this interface could be grown. Other faces, endings or oxygen contents can give very different values."], "caution": "Some of these results are doubtful; see the notes after them.", "substrate": {"formula": "Cu2ZnSiTe4", "space_group": "I-42m", "lattice_lengths_A": [5.952, 5.952, 11.845], "face": "(001)", "cells_in_the_ending": 1, "outer_planes_before_relaxing": "Cu, Te₂ at 1.4 Å, ZnSi at 3.0 Å (the cut goes through a plane of Cu₂, and leaves it partly filled, with Cu)", "on_the_relaxed_bare_face": "each element's outermost atom lies at a depth of 0.0 Å for Cu, 0.2 Å for Te, 1.7 Å for Zn and 1.8 Å for Si", "hse06_gap_eV": 0.88, "r2scan_rvv10_gap_without_spin_orbit_coupling_eV": 0.5, "spin_orbit_coupling_included": true, "bare_ionisation_energy_eV": 4.71, "bare_electron_affinity_eV": 3.83}, "film": {"formula": "InGaAs2", "space_group": "P-4m2", "lattice_lengths_A": [4.129, 4.129, 5.929], "face": "(001)", "cells_in_the_ending": 2, "outer_planes_before_relaxing": "In, As₂ at 1.6 Å, Ga₂ at 3.0 Å", "on_the_relaxed_bare_face": "each element's outermost atom lies at a depth of 0.0 Å for In, 0.3 Å for As and 1.7 Å for Ga", "note": "The lattice lengths are the unstrained crystal's, and the bare levels the strained film's.", "hse06_gap_eV": 0.56, "r2scan_rvv10_gap_without_spin_orbit_coupling_eV": 0.33, "spin_orbit_coupling_included": true, "bare_ionisation_energy_eV": 4.62, "bare_electron_affinity_eV": 4.06}, "fit": "2 cells of InGaAs₂(001) on 1 of Cu₂ZnSiTe₄(001), with [110] along [100], in 35.4 Å² and 64 atoms; the film is strained by +1.9% and +1.9% in the plane and −2.0% along its normal", "values": {"valence_offset_eV": 0.61, "conduction_offset_eV": 0.29, "work_of_separation_J_per_m2": 1.25, "shortest_distance_across_A": 2.35, "interface_dipole_eV": 0.53, "alignment": "staggered (type II), with the lower conduction edge in Cu₂ZnSiTe₄ and the higher valence edge in InGaAs₂"}, "standard_errors": {"work_of_separation_J_per_m2": 0.06, "valence_offset_eV": 0.02, "conduction_offset_eV": 0.02, "interface_dipole_eV": 0.15, "shortest_distance_across_A": 0.01}, "definitions": {"valence_offset_eV": "The film's valence edge less the substrate's.", "conduction_offset_eV": "The film's conduction edge less the substrate's.", "work_of_separation_J_per_m2": "The energy to part the interface into two relaxed slabs, with the film still strained.", "shortest_distance_across_A": "The shortest distance between an atom of the substrate and one of the film.", "interface_dipole_eV": "How far joining raises the film's levels against the substrate's, from where a common vacuum level puts them.", "standard_errors": "Rough allowances for tied endings, a field in a slab, charge in r²SCAN's bands or a semimetal's gap on the k-mesh. They aren't statistical, and leave out the method's own error."}, "search": ["the learned potential PET-MAD, with D3's dispersion, relaxed 32 placings of 2 pairs of endings, and has a work of separation of 1.21 J/m² for this one", "Cu₂ZnSiTe₄ ends, before relaxing and in one cell of its face, in Cu, Te₂ at 1.4 Å, ZnSi at 3.0 Å (the cut goes through a plane of Cu₂, and leaves it partly filled, with Cu)", "InGaAs₂(001) is made neutral by a partly filled outer plane, and ends, before relaxing and in 2 cells of its face, in In, As₂ at 1.6 Å, Ga₂ at 3.0 Å", "InGaAs₂'s indices are on its ordered cell's axes, and its (001) is the (100) face of its parent zincblende"], "other_endings": ["in the same DFT with InGaAs₂ ending in Ga, As₂ at 1.4 Å, In₂ at 3.0 Å, which ranks 0.06 J/m² behind: valence offset +0.58 eV, conduction offset +0.26 eV, dipole +0.83 eV and work of separation 1.13 J/m², with a bare ionisation energy of 4.96 eV for InGaAs₂ and As–Cu nearest across (its joined cell's furthest atom, of Ga, moved 0.35 Å; less sure, for a rearranged bare slab)", "another pair of endings ties with the first, in this ranking or in the potential's alone, so its values could have come first"], "bonding": "shortest distance across 2.35 Å (As–Cu, the film's atom first); contacts within 1.17 times their covalent radii and 0.7 Å of both atoms' shortest: As–Cu 5.6 per nm² at 2.35 Å, In–Te 5.6 per nm² at 2.93 Å", "structure": {"cell_A": [[5.952, 0.0, 0.0], [0.0, 5.952, 0.0], [0.0, 0.0, 57.6]], "symbols": "Cu Te Te Zn Si Te Te Cu Cu Te Te Zn Si Te Te Cu Cu Te Te Zn Si Te Te Cu Cu Te Te Zn Si Te Te Cu In As As Ga Ga As As In In As As Ga Ga As As In In As As Ga Ga As As In In As As Ga Ga As As In", "substrate_atoms": 32, "positions_from_the_learned_potential_A": [[2.96, 0.04, 6.57], [1.22, 4.36, 6.71], [4.75, 1.61, 6.71], [2.97, 2.97, 8.21], [5.95, 5.95, 8.28], [4.49, 4.51, 9.81], [1.46, 1.44, 9.81], [5.95, 2.98, 11.24], [2.98, 5.95, 11.24], [4.42, 1.54, 12.66], [1.54, 4.42, 12.66], [5.95, 5.95, 14.2], [2.98, 2.98, 14.2], [1.54, 1.54, 15.73], [4.42, 4.42, 15.73], [2.98, 5.95, 17.16], [5.95, 2.98, 17.16], [1.44, 4.51, 18.58], [4.51, 1.44, 18.58], [2.98, 2.98, 20.12], [5.95, 5.95, 20.12], [4.51, 4.51, 21.66], [1.44, 1.44, 21.66], [5.95, 2.98, 23.08], [2.98, 5.95, 23.08], [4.41, 1.54, 24.52], [1.54, 4.41, 24.52], [5.95, 5.95, 26.02], [2.98, 2.97, 26.06], [1.44, 1.58, 27.57], [4.51, 4.36, 27.57], [5.95, 2.97, 29.21], [5.94, 2.96, 51.03], [4.2, 4.72, 50.82], [1.75, 1.22, 50.82], [5.95, 5.94, 49.39], [2.97, 2.97, 49.39], [1.48, 4.45, 48.02], [4.47, 1.49, 48.02], [5.95, 2.97, 46.46], [2.97, 5.94, 46.46], [4.46, 4.46, 44.89], [1.49, 1.48, 44.89], [5.95, 5.94, 43.55], [2.97, 2.97, 43.55], [1.49, 4.46, 42.22], [4.46, 1.48, 42.22], [5.95, 2.97, 40.65], [2.97, 5.94, 40.65], [4.46, 4.46, 39.08], [1.49, 1.48, 39.08], [5.95, 5.94, 37.74], [2.97, 2.97, 37.74], [1.49, 4.46, 36.41], [4.46, 1.48, 36.41], [5.95, 2.97, 34.84], [2.97, 5.94, 34.84], [4.45, 4.46, 33.28], [1.5, 1.48, 33.28], [5.95, 5.95, 31.96], [2.98, 2.97, 31.92], [1.32, 4.33, 30.59], [4.63, 1.61, 30.58], [2.97, 5.95, 29.49]], "relaxed_positions_A": [[2.96, 0.04, 6.57], [1.22, 4.36, 6.71], [4.75, 1.61, 6.71], [2.97, 2.97, 8.21], [5.95, 5.95, 8.28], [4.49, 4.51, 9.81], [1.46, 1.44, 9.81], [5.95, 2.98, 11.24], [2.98, 5.95, 11.24], [4.42, 1.54, 12.66], [1.54, 4.42, 12.66], [5.95, 5.95, 14.2], [2.98, 2.98, 14.2], [1.54, 1.54, 15.73], [4.42, 4.42, 15.73], [2.98, 5.95, 17.16], [5.95, 2.98, 17.16], [1.44, 4.51, 18.58], [4.51, 1.44, 18.58], [2.98, 2.98, 20.12], [5.95, 5.95, 20.12], [4.51, 4.51, 21.66], [1.44, 1.44, 21.66], [5.95, 2.98, 23.08], [2.98, 5.95, 23.08], [4.41, 1.54, 24.5], [1.54, 4.41, 24.5], [5.95, 5.95, 26.02], [2.98, 2.97, 26.06], [1.45, 1.58, 27.58], [4.51, 4.36, 27.58], [5.95, 2.97, 29.2], [5.94, 2.96, 51.03], [4.2, 4.72, 50.82], [1.75, 1.22, 50.82], [5.95, 5.94, 49.39], [2.98, 2.97, 49.4], [1.48, 4.45, 48.02], [4.47, 1.49, 48.03], [5.95, 2.97, 46.46], [2.98, 5.95, 46.46], [4.46, 4.46, 44.89], [1.49, 1.48, 44.89], [5.95, 5.95, 43.56], [2.98, 2.97, 43.56], [1.49, 4.46, 42.22], [4.46, 1.48, 42.22], [5.95, 2.97, 40.65], [2.98, 5.95, 40.65], [4.46, 4.46, 39.08], [1.49, 1.48, 39.08], [5.95, 5.95, 37.75], [2.98, 2.97, 37.75], [1.49, 4.46, 36.41], [4.46, 1.48, 36.41], [5.95, 2.97, 34.84], [2.98, 5.95, 34.84], [4.45, 4.46, 33.28], [1.5, 1.48, 33.28], [5.95, 5.95, 31.96], [2.97, 2.97, 31.92], [1.32, 4.33, 30.59], [4.63, 1.61, 30.59], [2.98, 5.95, 29.5]], "largest_force_eV_per_A": 0.004}, "notes_on_the_results": {"known_limit": "Our DFT code often warns that a k-mesh, which is shifted off Γ, lacks the crystal's symmetry. For 107 bulk crystals with that warning, the HSE06 gaps were within 0.1 eV of VASP's. Its effect on the slabs is untested. ", "warnings": ["Cu₂ZnSiTe₄'s bare levels, and so the dipole, are those of its partly filled plane, and may be far from a real surface's. So may the line-up, where the crystals hardly bond.", "InGaAs₂'s bare levels, and so the dipole, are those of its partly filled plane, and may be far from a real surface's. So may the line-up, where the crystals hardly bond.", "Alone, the slab of Cu₂ZnSiTe₄ has rearranged, moving an atom of Cu by 1.2 Å. Its bare levels are that slab's, and the work is measured against it."]}, "run_times": ["structure search with the learned potential PET-MAD and D3 (64 atoms): 103 s on 16 vCPUs (AMD EPYC).", "r²SCAN+rVV10 potentials and edges of a bulk crystal in our DFT code, 2 runs (4 to 8 atoms): 6 to 8 s each on 16 vCPUs (AMD EPYC).", "HSE06 band edges of a bulk crystal in our DFT code, 2 runs (4 to 8 atoms): 7 to 17 s each on 16 vCPUs (AMD EPYC).", "r²SCAN+rVV10 relaxation of a slab in our DFT code, 5 runs (32 to 64 atoms): 52 to 205 s each on 16 vCPUs (AMD EPYC, Intel Xeon).", "r²SCAN+rVV10 single point of a slab in our DFT code, 5 runs (32 to 64 atoms): 25 to 114 s each on 16 vCPUs (AMD EPYC, Intel Xeon)."]}